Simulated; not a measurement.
{"reaction": "Ru(chd)(CO)2 + HOSiH2OSiH2OH → RuH(OSiH2OSiH2OH)(chd)(CO)2", "site": "HOSiH2OSiH2OH stands for a pair of neighbouring silanols. The surface is silica.", "fragment": "Ru(chd)(CO)2 is a fragment of the precursor Ru(chd)(CO)3, and the cost of making it is left out.", "what": "Oxidative addition. It breaks H–O, and makes Ru–H and Ru–O.", "abbreviations": {"chd": "1,3-cyclohexadiene, C6H8"}, "about": "In area-selective deposition, unwanted growth often starts at a few sites or flaws of the surface that should stay bare. This is one first reaction at such a site, of a precursor, a fragment of one, an inhibitor, a co-reactant or a by-product. The second reactant is a small molecule that stands for one site of a surface, and its other groups only cap the bonds that would go on into the solid. It's free in the gas, so it lacks the solid's stiffness, crowding and neighbouring sites, and a cap that bends round and binds can set a value or a trend. Each molecule is taken as a monomer, though some dimerise, as many of Al's do. The entropies and rates are those of two free molecules, so they don't give a chance of sticking to a surface. The reaction was listed by rule, so the same pair may react faster in another way, and its molecules may never have been made. A complex may be held by a cap, and needn't be the lowest. Formulas show which atoms were joined at the start, and no multiple bonds.", "method": {"program": "PySCF 2.15.1, in Gaussian basis sets with density fitting. Elements beyond Kr have scalar-relativistic core potentials, and lighter ones no relativity.", "search": "The learned potential OrbMol-v2 searched each molecule's shapes, conformers and spins. It sought the path from random guesses with the bonds half made, and by drawing the free molecules together, and followed each saddle down on both sides. Isomers of one complex are taken to interconvert freely.", "structures": "The lowest few forms of each molecule and the lowest path's saddles were relaxed in ωB97X-D3(BJ), in def2-TZVP with def2-SVP on C and H. So were that path's intermediates, and the reactants' complex and the deepest one where the potential binds them by over 34 kJ/mol, in one whole spin. That functional also gave the harmonic vibrations (by finite differences), the dipoles, the Mayer bond orders and the Hirshfeld charges, whose free atoms are spherical, spin-restricted Hartree–Fock ones.", "energies": "Single points on those structures in def2-TZVPD, with no counterpoise correction. ωB97M-V is the main method, and each molecule has the spin that is lowest in it. Open shells are unrestricted, and so is a singlet saddle, pair's complex or molecule with a partly filled d shell, where ωB97X-D3(BJ) finds that lower. Those states were tested for stability only in that functional, from which the others start. The d⁰ molecules of Cr, Ru and Os were tested too, unless a doubt says otherwise, but are taken as open shells only where all four functionals prefer that by 8 kJ/mol or more, since exact exchange favours it. Other singlet molecules are restricted and untested. r²SCAN has no exact exchange, and usually puts barriers too low. Spin–orbit coupling is left out, but for the levels of free O, OH and halogen atoms, which are from separate first-order PBE0 runs in our DFT code.", "thermal_terms": "Ideal gases at 1 bar, of rigid rotors with unscaled harmonic vibrations, each in one conformer. The entropy of modes under about 100 cm⁻¹ is damped by Grimme's formula. All the methods share these terms.", "rates": "Transition-state theory from the free reactants over each saddle, with Eckart's tunnelling. That is in series with their meeting, as hard spheres 5 Å across, and with the products' parting, by detailed balance with such a meeting (or for a single product, with its falling apart at kT/h). They're forward rates, in the limit of high pressure, with any complex in a steady state. An error of 10 kJ/mol changes one eightfold at 300 °C. The shared entropies' error can be tenfold too, and isn't in the spread."}, "known_errors": ["Against measurements on small molecules, ωB97M-V missed three of our five marks. Its reaction enthalpies are off by 7 kJ/mol on average (8%) in 27 cases with no transition metal, which passed, and by 20 (24%) in 14 with one, which missed. Its 16 rates of abstraction are off threefold on average, which passed. Its 12 other rates are off twentyfold, and their changes between like cases by 106%, which missed. The worst are its only two of transition metals: Ti(NMe2)4 with NH3 is ten million times too slow, for no known reason, and Fe(CO)4 with H2, which changes spin, 20,000 times too fast. Its 20 activation energies are off by 7 kJ/mol (42%), which missed. In that order CCSD(T), which lacks that Ti case, is off by 6%, 16%, elevenfold, eightfold and 21%. Four more cases have no calculated rate. Nearly all the rates are of silanes and germanes, and none is of Mo, W, Ru, Rh or Ir, nor of an exchange between centres, a silylation, an addition to an oxo or a transfer of O.", "In 47 random cases with a rate, most of them small, a separate search from other random starts gave one over ten times higher in 1 (2%), by 300,000 times, and over ten times lower in 2.", "DFT refines only the potential's lowest saddle for a stage, unless that fails. ", "No site's model was checked against a measurement on a surface. So a small difference between two sites may be chance."], "molecules": {"Ru(chd)(CO)2": {"spin": "singlet", "charges_e": ["Ru +0.30"], "dipole_D": 2.56, "symmetry_number": 1}, "HOSiH2OSiH2OH": {"spin": "singlet", "reacting_bonds": ["H–O 0.97 Å, order 0.93"], "dipole_D": 2.44, "symmetry_number": 1}, "RuH(OSiH2OSiH2OH)(chd)(CO)2": {"search": "This form is from a further search, which made its ligands change places. It's 21 kJ/mol under the first search's in ωB97M-V, from which the path was sought.", "spin": "singlet", "reacting_bonds": ["Ru–H 1.57 Å, order 0.87", "Ru–O 2.06 Å, order 0.48"], "charges_e": ["Ru +0.35"], "dipole_D": 5.13, "symmetry_number": 1}}, "the_parted_bond_in_the_product": "H–O 2.55 Å, order 0.00", "reaction_enthalpy_at_298_K_kJ_mol": {"ωB97M-V": -72.8, "PW6B95-D3(BJ)": -58.9, "PBE0-D3(BJ)": -55.5, "r²SCAN-D4": -75.9, "range": "20.4 kJ/mol, 31% of their mean size", "signs": "agree"}, "of_which_zero_point_kJ_mol": 2.7, "reaction_entropy_at_298_K_J_mol_K": -215.0, "ωB97M-V_reaction_free_energy_at_1_bar_kJ_mol": {"100 °C": 7.7, "200 °C": 29.6, "300 °C": 51.3, "400 °C": 72.9}, "paths": [{"whole_spin": "singlet", "tries": 336, "path": "The lowest found. A lower one may exist.", "stages": [{"saddle_between": "the reactants' complex and the product, by descents on the potential, whose saddle is like this one", "imaginary_mode_cm-1": "1219i", "enthalpy_over_the_free_reactants_at_298_K_kJ_mol": {"ωB97M-V": 61.4, "PW6B95-D3(BJ)": 72.4, "PBE0-D3(BJ)": 70.0, "r²SCAN-D4": 60.6, "range": "11.8 kJ/mol, 18% of their mean size", "signs": "agree"}, "of_which_zero_point_kJ_mol": -7.3, "entropy_at_298_K_J_mol_K": -201.3, "parting": ["H–O 1.45 Å, order 0.23"], "forming": ["Ru–H 1.61 Å, order 0.59", "Ru–O 2.19 Å, order 0.41"], "charge_on_the_first_reactants_atoms_e": 0.29, "structure_Å": "Ru 0.00 0.00 0.00; C 1.10 0.87 1.59; H 1.94 0.34 2.04; C -0.24 0.66 2.05; H -0.46 -0.08 2.82; C -1.25 1.32 1.30; H -2.28 1.03 1.52; C -1.05 2.76 0.84; H -1.77 2.98 0.04; H -1.31 3.43 1.68; C 0.39 3.00 0.37; H 0.88 3.77 0.99; H 0.41 3.39 -0.66; C 1.21 1.72 0.44; H 2.20 1.78 -0.02; C 1.42 -0.97 -0.82; O 2.31 -1.52 -1.28; C -0.73 0.80 -1.67; O -1.15 1.26 -2.62; O -1.28 -1.77 -0.04; H -0.15 -1.40 0.78; Si -2.85 -1.56 0.27; H -3.42 -0.38 -0.44; H -3.57 -2.80 -0.12; O -3.14 -1.31 1.88; Si -2.76 -2.15 3.23; H -3.52 -3.42 3.23; H -3.07 -1.31 4.41; O -1.15 -2.46 3.32; H -0.79 -3.08 2.68"}], "lowest_complexes_found": [{"what": "the reactants' complex", "enthalpy_over_the_free_reactants_at_298_K_kJ_mol": {"ωB97M-V": -127.6, "PW6B95-D3(BJ)": -112.2, "PBE0-D3(BJ)": -125.9, "r²SCAN-D4": -119.3, "range": "15.4 kJ/mol, 13% of their mean size", "signs": "agree"}, "entropy_at_298_K_J_mol_K": -202.9, "parting": ["H–O 0.96 Å, order 0.92"], "forming": ["Ru–H 3.53 Å, order 0.00", "Ru–O 3.48 Å, order 0.00"], "other_bonds_between_the_two": ["Ru–Si 2.38 Å, order 0.73", "Ru–H 1.64 Å, order 0.57"], "charge_on_the_first_reactants_atoms_e": 0.2}]}], "rates": {"°C": [100, 200, 300, 400], "log10_rate_constant_cm3_per_molecule_and_s": {"ωB97M-V": [-25.2, -23.5, -22.3, -21.4], "PW6B95-D3(BJ)": [-26.7, -24.7, -23.3, -22.3], "PBE0-D3(BJ)": [-26.4, -24.4, -23.1, -22.1], "r²SCAN-D4": [-25.1, -23.4, -22.2, -21.4], "range": [1.6, 1.3, 1.1, 0.9]}, "ωB97M-V_log10_chance_per_collision": [-15.6, -13.9, -12.8, -12.0], "ωB97M-V_limited_at_300_°C_by": "a saddle", "ωB97M-V_tunnelling_factor_at_the_highest_saddle": [3.0, 1.9, 1.5, 1.4]}, "doubts": ["Some of these results are doubtful; see the notes after them."], "notes_on_the_results": {"doubts": ["In the product the new group has bent back and binds the metal again (Ru–O 2.18 Å, order 0.26), which lowers its enthalpy and entropy. A surface may not allow that, unless it's by a neighbouring group of the site itself.", "The proton passes straight from the first OH. "]}, "run_times": ["search over shapes, conformers and spins, with the learned potential OrbMol-v2, 2 runs (11 to 19 atoms): 36 to 74 s each on 4 vCPUs (AMD EPYC, Intel Xeon).", "ωB97X-D3(BJ) relaxations and vibrations, and single points in four functionals, in PySCF, 2 runs (11 to 19 atoms): 267 to 1,998 s each on 8 vCPUs (AMD EPYC).", "search over shapes, conformers and spins, with the learned potential OrbMol-v2 (30 atoms): 342 s on 16 vCPUs (AMD EPYC).", "ωB97X-D3(BJ) relaxations and vibrations, and single points in four functionals, in PySCF, 3 runs (30 atoms): 5,962 to 8,189 s each on 32 vCPUs (AMD EPYC, Intel Xeon).", "search for a reaction's path, with the learned potential OrbMol-v2, 3 runs (30 atoms): 1,523 to 1,928 s each on 16 vCPUs (AMD EPYC).", "ωB97X-D3(BJ) saddle search and vibrations, and single points in four functionals, in PySCF (30 atoms): 3,131 s on 32 vCPUs (AMD EPYC).", "ωB97X-D3(BJ) relaxation of a complex, its vibrations, and single points in four functionals, in PySCF (30 atoms): 5,112 s on 32 vCPUs (AMD EPYC).", "search for forms with the ligands in other places, with the learned potential OrbMol-v2 (30 atoms): 148 s on 4 vCPUs (AMD EPYC)."]}